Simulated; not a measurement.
{"capacitor": "A film of polar (Pca2₁) HfO₂ (001), 8 cation planes thick, at the polar bulk's lattice, between Ni-ended NiSi₂(001) electrodes", "model": "It's a periodic stack at 0 K, which starts as one domain with abrupt, coherent interfaces, though the search may move their outermost anions. One slab of the electrode joins the film's top to the next image's bottom, which shorts the capacitor. The cell's area is 26.2 Å², each plane has 2 of the film's cations, and the electrodes are strained onto it. Unless a change is named, the film starts stoichiometric, with each face ending in half of a plane of O, one for each outermost cation. Polarisation is counted from the cubic fluorite's, with every O kept between its two planes of cations.", "method": "Plane-wave PAW DFT in VASP 6.6.1 at 520 eV, with 6 irreducible k-points, Gaussian smearing of 0.15 eV and no spin. For each face the learned potential PET-MAD proposed structures, from a basin-hopping search of the registry and the outermost atoms' places, at one orientation of the electrode. Where it found several low ones, they were ranked by three DFT steps each, in a film of 6 cation planes whose middle was held as in the bulk. The whole stack's atoms and its third cell vector were then relaxed in r²SCAN+rVV10, with PET-MAD proposing the steps. Every other method is a single point on that structure. A barrier is the distance from the Fermi level to the film's band edge, extrapolated to its outermost cations along the straight line of the electrostatic potential at its middle's atoms, whose slope is the field. In a polar (001) fluorite that line is fitted with a tail from each face, which falls to 31% a plane, so its field is the one that the middle would have without the faces' distortions. r²SCAN+rVV10's edges are those of a crystal that repeats the film's middle, on a Γ-centred mesh and without spin–orbit coupling. Each other method's edges are those, moved by its difference from r²SCAN+rVV10 in the bulk. r²SCAN+rVV10, PBEsol, LDA and RPBE, whose gaps are too small, are each self-consistent in the whole stack. The values with HSE06's edges keep r²SCAN+rVV10's potential and Fermi level in the stack. Here HSE06 is also self-consistent in the whole stack, electrode included, on a coarser mesh of 2 irreducible k-points. Its difference from r²SCAN+rVV10 on that mesh is added to r²SCAN+rVV10's values on the usual one. A hybrid isn't reliable in metals, so neither HSE06 value is a reference for the other. As a second code, Quantum ESPRESSO 7.5 repeats PBEsol on the same structure and k-points, with PseudoDojo's norm-conserving pseudopotentials at 84 Ry.", "known_errors": "These ideal interfaces miss our marks against measured ones, which are rough, oxidised and full of defects. Our 52 barriers with HSE06's edges are a mean of 0.6 eV (28%) off, counting three that we couldn't calculate as wholly wrong, and their changes between electrodes 0.47 eV (94%), with 71% of signs right. In GaN the Fermi level always came out too near the valence band, by up to 1.2 eV. In our own tests, HSE06 in the whole stack differed from its edges alone by a mean of 0.15 eV, and by up to 0.7 (25%). An electrode twice as thick moved two stacks' barriers by up to 0.07 eV (3%), and Quantum ESPRESSO matched VASP's PBEsol barriers to a mean of 0.01 eV (under 1%). Faces of nearly the same energy can have very different barriers, and the search can miss a lower one. Between HfO₂, Hf₀.₅Zr₀.₅O₂ and ZrO₂ on one electrode, beyond the usual shift between those films, 30% of the barriers differed by over 0.25 eV (14% of their mean), and the worst by 2.5 eV, which can reverse the change on switching. So such a difference may come from the face that was found, and not from the film or electrode.", "numerical_checks": "The relaxation took 6 DFT points, and left a largest force of 0.029 eV/Å. With the faces' tails fitted, r²SCAN+rVV10's voltage across the film, as the top's barrier less the bottom's, is 0.49 V, where a plain line gives 0.11. A single point with spin ended with no moment over 0.05 µB. A finer k-mesh moves PBEsol's barriers by up to 0.044 eV (1.0% of its gap), and the voltage across the film from 0.502 to 0.475 V (by 5%).", "doubts": ["The electrode is strained by up to 6.7%.", "Some of these results are doubtful; see the notes after them."], "the_film's_bulk": {"lattice": "stress-free", "atoms_in_its_cell": 12, "that_cell's_r²SCAN+rVV10_edges_A": [5.221, 5.012, 5.035], "angles_deg": [90.0, 90.0, 90.0], "gaps_eV": {"r²SCAN+rVV10": 4.95, "PBEsol": 4.36, "LDA": 4.28, "RPBE": 4.54, "TASK": 5.82, "HSE06": 6.12}, "the_polar_phase's_r²SCAN+rVV10_polarisation_across_the_film_uC_per_cm2": 54.8, "its_PBEsol_optical_permittivity": 5.0}, "the_electrodes": {"crystal": "fluorite-type NiSi₂", "face": "Ni-ended NiSi₂(001)", "r²SCAN+rVV10_bulk_a_b_c_A": [5.373, 5.373, 5.373], "principal_strains_to_fit_the_film_percent": [-2.8, -6.7], "atomic_planes": 7, "atoms_in_its_first_plane": {"Ni": 2}}, "outcome_polarised_upwards": "It stays polar, with 107% of the bulk's polarisation across its middle.", "barriers_at_the_bottom_and_top_eV": {"HSE06's edges on r²SCAN+rVV10's line-up": {"for_electrons": [3.16, 3.64], "for_holes": [3.0, 2.51]}, "r²SCAN+rVV10": {"for_electrons": [2.73, 3.22], "for_holes": [2.25, 1.76]}, "PBEsol": {"for_electrons": [2.37, 2.87], "for_holes": [2.03, 1.53]}, "LDA": {"for_electrons": [2.28, 2.78], "for_holes": [2.03, 1.54]}, "RPBE": {"for_electrons": [2.49, 3.01], "for_holes": [2.09, 1.57]}, "HSE06 in the whole stack": {"for_electrons": [3.45, 3.7], "for_holes": [2.71, 2.45]}, "PBEsol in Quantum ESPRESSO": {"for_electrons": [2.38, 2.91], "for_holes": [2.05, 1.51]}}, "upward_field_in_the_film_MV_per_cm": {"r²SCAN+rVV10": 2.8, "PBEsol": 2.9, "LDA": 2.9, "RPBE": 2.9, "HSE06 in the whole stack": 1.5, "PBEsol in Quantum ESPRESSO": 3.1}, "barriers_on_the_coarser_mesh_eV": {"r²SCAN+rVV10": {"for_electrons": [2.73, 2.98], "for_holes": [2.25, 2.0]}, "HSE06": {"for_electrons": [3.45, 3.46], "for_holes": [2.71, 2.69]}}, "notes_on_the_results": {"doubts": ["The coarser k-mesh moves r²SCAN+rVV10's barriers by up to 0.24 eV (5% of its gap), so HSE06's difference from it there may not carry over to the usual one."]}, "run_times": ["search for an interface's structure with the learned potential PET-MAD, 2 runs (44 atoms): 310 to 373 s each on 32 vCPUs (AMD EPYC).", "first relaxation of a capacitor with the learned potential PET-MAD, 4 runs (56 to 68 atoms): 11 to 174 s each on 8 vCPUs (AMD EPYC, Intel Xeon).", "PBEsol single points of a capacitor, and of a crystal that repeats its film's middle, in Quantum ESPRESSO (68 atoms): 847 s on 32 vCPUs (Intel Xeon)."]}